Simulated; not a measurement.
{"property": "nucleation of a metal on a surface: a small cluster, flat against heaped", "metal": "Cu", "atoms": 5, "substrate": "θ-TaN(0001), with a full layer of NH in the places of the next N", "series": ["Cu clusters on θ-TaN(0001), with a full layer of NH in the places of the next N, by the number of atoms", "Clusters of 5 atoms on θ-TaN(0001), with a full layer of NH in the places of the next N, by the metal", "Clusters of 5 Cu atoms, by the substrate"], "slab": "The slab was cut from the bulk crystal, with 7 atomic layers, and Ta outermost on both sides before its top was covered. The lowest 3 are held at the bulk's places. Its cell has 108 atoms. θ-TaN has the structure of WC, and isn't the usual hexagonal phase, ε. Barrier films are mostly cubic or amorphous. The full, ordered layer is an idealised ending.", "method": "Plane-wave PAW DFT, with a dipole correction, a 3×3 k-mesh and 0.15 eV of Gaussian smearing, from which the energies are extrapolated to none. PBEsol (cutoff 510 eV) chose the structures. r²SCAN+rVV10 (510 eV) and RPBE (510 eV) relaxed those again wherever they give a value, with no wider search. All are on r²SCAN+rVV10's lattice. In the DFT code each final energy had a search for lower electronic states with collinear spins, which doesn't try every magnetic order. There is no spin–orbit, zero-point or thermal term, and no vibrations were calculated. The free atom is in each method's lowest state, which needn't be the real atom's.", "search": "The learned potentials PET-MAD-S v1.6.0 and PET-OMat-S v1.0.0 (with D3) and a third one relaxed 550 random, grown and altered starts, some of them as deep as the lone adatom, and any that split or came within 4.3 Å of its periodic image was dropped. PBEsol at 450 eV on a 2×2 k-mesh shifted off Γ began to relax 35 of their low structures, and went on with 12, of which 6 had the full settings. A potential also chose some of the relaxations' steps, but every structure here ends on DFT's own forces (at most 0.06 eV/Å, or 0.08 in the other relaxed methods).", "definitions": "A cluster is heaped if an atom sits on top of others, or stands over 1.2 Å above one and clearly further from the slab, so an upright one counts. Any other is called flat, and can be tilted, puckered or even three-dimensional. Either may be a saddle. One under which a bond of the slab has parted counts apart, as reacted. Reactions, alloying and defects weren't searched for. But for their difference, the energies are of the lower of flat and heaped, and a positive binding is a gain.", "known_errors": "This method missed our own marks against measurements. In r²SCAN+rVV10, dimers' binding on metals had a median error of 47% (0.09 eV; always guessing the measured median gives 34%), too strong in 6 of 14, with the right sign in 10 of 11 changes over 0.1 eV. Lone atoms' binding, nearly all on metals, had a median error of 26% (0.53 eV; always guessing the measured median gives 15%), too strong in 21 of 26, with the right sign in 48 of 62 changes over 0.1 eV. Whether the flat cluster of six is the lower gave the observed wetting in 50 of 59 pairs, and wrongly said 'wets' in 9 and 'does not wet' in 0, while guessing that metals alone are wetted gets 50. No nitride, silica or passivated face was among these. A search of twice the effort from another seed, on 25 random pairs of this sort, ended over 0.1 eV lower for 8 of 129 structures and as much higher for 1 (by at most 1.2 eV, or 11% of that one's binding against free atoms). It found 6 forms that the first hadn't, and missed 3. With a denser mesh (and a metal one layer thicker) or a wider sheet, the binding per atom of 12 clusters of four against free atoms moved by at most 0.09 eV (2%). Heaped less flat moved by at most 0.11 eV (10% of its mean size), but for one case whose new search missed the lowest heap, by 2.0 eV.", "doubts": ["Some of these results are doubtful; see the notes after them."], "note": "Its flat form's atoms differ in height by 1.5 Å, so that form isn't a level layer.", "energies_eV": {"heaped less flat, for the whole cluster (positive if flat is lower)": {"PBEsol": -0.57, "r²SCAN+rVV10": -0.49}, "binding per atom, against lone adatoms": {"PBEsol": 0.44, "r²SCAN+rVV10": 0.5}, "binding of the last atom, against a lone adatom": {"PBEsol": 0.68, "r²SCAN+rVV10": 0.67}, "energy per atom over the bulk metal": {"PBEsol": 1.62, "r²SCAN+rVV10": 1.65}, "binding per atom, against free atoms": {"PBEsol": 2.46, "r²SCAN+rVV10": 2.49}, "binding against two clusters, of 3 and 2 atoms": {"PBEsol": 0.99, "r²SCAN+rVV10": 1.07}}, "agreement_on_the_sign": {"heaped less flat, for the whole cluster (positive if flat is lower)": "all 2 methods agree", "binding per atom, against lone adatoms": "all 2 methods agree"}, "reacted_over_the_lowest_intact_in_PBEsol_eV": -0.45, "structures_in_PBEsol": {"surface_cell_ang": [[10.15, 0.0], [-5.07, 8.79]], "flat": {"shape": "three-dimensional", "raised_atoms": 0, "distances_between_neighbours_ang": [2.38, 2.39, 2.42, 2.42, 2.46, 2.46, 2.51], "each_atom's_nearest_in_the_slab_ang": ["H 1.95", "N 2.00, H 2.08, H 2.11", "N 1.99, H 2.10, H 2.11", "N 2.02, N 2.04, H 2.04, H 2.17, H 2.21", "N 2.02, H 2.04, N 2.04, H 2.18, H 2.20"], "heights_over_the_clean_slab's_highest_atom_but_H_ang": [2.88, 1.55, 1.56, 1.42, 1.41], "largest_move_of_a_slab_atom_but_H_ang": 0.12, "bader_charge_e": 1.1, "atoms'_Hirshfeld_moments_muB": [0.0, 0.0, 0.0, 0.0, 0.0], "moment_of_the_cell_muB": 0.0, "work_function_eV": 3.68, "binding_within_the_cluster_lifted_off_and_frozen_eV": 9.0, "binding_of_that_frozen_cluster_to_the_slab_eV": 2.72, "distance_to_its_periodic_image_ang": 6.3, "atoms_from_its_middle_ang": ["Cu 0.35 0.00 1.12", "Cu -1.23 1.26 -0.21", "Cu -1.25 -1.25 -0.21", "Cu 1.08 1.83 -0.35", "Cu 1.06 -1.84 -0.35"], "nearest_slab_atoms_ang": ["H 0.33 0.00 -0.83", "N -2.60 -1.47 -1.66", "N -2.60 1.44 -1.66", "N 2.54 1.42 -1.68", "N 2.54 -1.46 -1.68", "N 0.01 2.95 -1.67", "N 0.01 -2.99 -1.68", "H -3.19 1.58 -0.82", "H -3.19 -1.71 -0.84", "H 3.12 1.28 -0.84", "H 3.12 -1.32 -0.83", "H -0.28 -3.51 -0.83", "H -0.28 3.51 -0.85", "N 0.02 -0.02 -1.84", "Ta -0.87 1.46 -2.98", "Ta -0.87 -1.51 -2.98", "Ta 1.69 2.91 -2.96", "Ta 1.69 -2.95 -2.96", "H 2.54 4.39 -0.73", "H 2.54 -4.43 -0.73", "N 2.55 4.38 -1.75", "N 2.55 -4.42 -1.75", "Ta 1.71 -0.02 -3.02"]}, "heaped": {"shape": "planar", "raised_atoms": 3, "distances_between_neighbours_ang": [2.29, 2.3, 2.3, 2.31, 2.34, 2.36, 2.59], "each_atom's_nearest_in_the_slab_ang": ["H 2.98, H 3.09", "N 2.02, H 2.05, N 2.11, H 2.28, H 2.30", "H 3.22", "H 2.09, H 2.10, N 2.12, N 2.21, N 2.26, H 2.31", "H 2.87, H 3.20"], "heights_over_the_clean_slab's_highest_atom_but_H_ang": [3.52, 1.47, 3.42, 1.45, 3.49], "largest_move_of_a_slab_atom_but_H_ang": 0.15, "bader_charge_e": 0.44, "atoms'_Hirshfeld_moments_muB": [0.0, 0.0, 0.0, 0.0, 0.0], "moment_of_the_cell_muB": 0.0, "work_function_eV": 3.69, "binding_within_the_cluster_lifted_off_and_frozen_eV": 9.55, "binding_of_that_frozen_cluster_to_the_slab_eV": 2.75, "distance_to_its_periodic_image_ang": 6.4, "atoms_from_its_middle_ang": ["Cu -1.87 -1.34 0.85", "Cu -1.12 -0.65 -1.20", "Cu -0.01 0.02 0.75", "Cu 1.00 0.85 -1.22", "Cu 2.01 1.13 0.82"], "nearest_slab_atoms_ang": ["N -0.68 0.82 -2.52", "H -0.60 -2.58 -1.68", "H 2.07 2.60 -1.64", "H 2.04 -0.92 -1.64", "N -0.67 -2.15 -2.62", "N 1.88 2.32 -2.62", "N 1.89 -0.67 -2.63", "H -1.11 1.53 -1.88", "H -3.38 -0.66 -1.63", "N -3.26 -0.65 -2.65", "Ta 1.01 0.83 -3.88", "Ta -1.54 -0.65 -3.87", "H 4.34 0.82 -1.65"]}, "reacted": {"shape": "planar", "distances_between_neighbours_ang": [2.34, 2.34, 2.56, 2.56, 2.57, 2.57], "each_atom's_nearest_in_the_slab_ang": ["H 1.64, N 1.98, N 2.04", "N 2.01, N 2.01", "H 1.65, N 1.99, N 2.09", "H 1.64, N 1.98, N 2.04", "H 1.65, N 1.99, N 2.09"], "heights_over_the_clean_slab's_highest_atom_but_H_ang": [1.41, 1.36, 1.44, 1.41, 1.44], "slab_bonds_parted": {"H–N": 2}, "largest_move_of_a_slab_atom_but_H_ang": 0.16, "bader_charge_e": 2.25, "atoms'_Hirshfeld_moments_muB": [0.0, 0.0, 0.0, 0.0, 0.0], "moment_of_the_cell_muB": 0.0, "work_function_eV": 3.83, "distance_to_its_periodic_image_ang": 5.0, "atoms_from_its_middle_ang": ["Cu 1.35 2.15 0.00", "Cu 0.02 -0.04 -0.05", "Cu -1.43 -2.16 0.03", "Cu -2.54 -0.10 0.00", "Cu 2.59 0.16 0.03"], "nearest_slab_atoms_ang": ["H 1.91 1.14 1.17", "H -1.94 -1.09 1.17", "N -3.83 0.70 -1.28", "N 1.30 3.66 -1.28", "N -1.22 -3.65 -1.27", "N 3.77 -0.77 -1.27", "N -1.25 -0.71 -1.46", "N 1.24 0.72 -1.46", "H 4.38 -1.00 -0.46", "H -1.33 -4.30 -0.47", "H 1.11 4.31 -0.49", "H -4.29 1.19 -0.49", "H 3.86 2.23 -0.37", "H -3.87 -2.23 -0.37", "H 1.30 -2.24 -0.40", "H -1.33 2.31 -0.38", "Ta 0.43 -0.75 -2.67", "Ta 2.97 0.74 -2.63", "Ta -2.13 -2.20 -2.63", "Ta -2.12 0.74 -2.63", "Ta 0.42 2.20 -2.63", "N 3.84 2.23 -1.39", "N -3.85 -2.21 -1.39", "N 1.29 -2.24 -1.43", "N -1.30 2.24 -1.41"]}}, "lone_adatom": {"binding_against_the_free_atom_eV": {"PBEsol": 2.02, "r²SCAN+rVV10": 1.99, "RPBE": 0.83}, "in_PBEsol": {"each_atom's_nearest_in_the_slab_ang": ["N 1.94, N 1.94, N 1.94"], "heights_over_the_clean_slab's_highest_atom_but_H_ang": [0.91], "largest_move_of_a_slab_atom_but_H_ang": 0.13, "bader_charge_e": 0.52, "atoms'_Hirshfeld_moments_muB": [0.0], "moment_of_the_cell_muB": 0.0, "work_function_eV": 2.74}}, "free_atom's_unpaired_electrons": {"PBEsol": 1.0, "r²SCAN+rVV10": 1.0, "RPBE": 1.0}, "bulk_metal_cohesive_energy_eV": {"PBEsol": 4.08, "r²SCAN+rVV10": 4.14, "RPBE": 3.04}, "clean_slab_in_PBEsol": {"work_function_eV": 2.85}, "other_runs": "Those of the lone adatom, the clean slab and the other references are in this pair's record of two atoms, and each smaller cluster's in its own.", "notes_on_the_results": {"doubts": ["The lone adatom is only metastable. A separate search found one that stretches or opens a bond of the surface, and is more strongly bound by 0.34 eV in RPBE (29% of its binding).", "No energy in RPBE is given that would use PBEsol's flat cluster of 3. ", "No energy in RPBE is given that would use PBEsol's flat cluster of 5. ", "With 3, 4 and 5 Cu a reacted structure lies lower in PBEsol, so the intact ones that the energies use are only metastable.", "The program questioned the state or energy of the lone adatom in r²SCAN+rVV10 (lower_energy_magnetic_state, unconfirmed_state), the flat cluster of 4 in r²SCAN+rVV10 (unconfirmed_state), the flat cluster in r²SCAN+rVV10 (unconfirmed_state), the heaped cluster in r²SCAN+rVV10 (lower_energy_magnetic_state, unconfirmed_state) and the clean slab in r²SCAN+rVV10 (lower_energy_magnetic_state).", "The clean slab is magnetic in r²SCAN+rVV10, which may be an artefact, and the energies there include whatever of that magnetism the metal quenches."]}, "run_times": ["relaxations with a learned potential, and not DFT, 5 runs (113 atoms): 1 to 19 s each on one shared H100.", "search for a cluster's structures on the learned potential PET-MAD-S v1.6.0 (113 atoms): 772 s on 8 vCPUs (AMD EPYC).", "search for a cluster's structures on the learned potential PET-OMat-S v1.0.0 (113 atoms): 543 s on 8 vCPUs (AMD EPYC).", "PBEsol points of a first look at a cluster, in the DFT code, 7 runs (113 atoms): 111 to 167 s each on 8 vCPUs (AMD EPYC).", "PBEsol points of a first look at a cluster (first steps chosen on PET-MAD-S v1.6.0, corrected to them), in the DFT code, 7 runs (113 atoms): 159 to 371 s each on 8 vCPUs (AMD EPYC, Intel Xeon).", "PBEsol points of a first look at a cluster (first steps chosen on PET-OMat-S v1.0.0, corrected to them), in the DFT code, 11 runs (113 atoms): 112 to 348 s each on 8 vCPUs (AMD EPYC, Intel Xeon).", "PBEsol points that relax a cluster (first steps chosen on PET-OMat-S v1.0.0, corrected to them), in the DFT code, 2 runs (113 atoms): 188 to 369 s each on 8 vCPUs (AMD EPYC, Intel Xeon).", "PBEsol points that relax a cluster, with the search for lower states (first steps chosen on PET-MAD-S v1.6.0, corrected to them), in the DFT code, 3 runs (113 atoms): 570 to 787 s each on 32 vCPUs (AMD EPYC, Intel Xeon).", "PBEsol points that relax a cluster, with the search for lower states (first steps chosen on PET-OMat-S v1.0.0, corrected to them), in the DFT code (113 atoms): 484 s on 32 vCPUs (AMD EPYC).", "search for a cluster's structures at the lone adatom's depth, on the learned potential PET-MAD-S v1.6.0, 2 runs (113 atoms): 221 to 312 s each on 16 vCPUs (AMD EPYC).", "search for a cluster's structures at the lone adatom's depth, on the learned potential PET-OMat-S v1.0.0, 2 runs (113 atoms): 332 to 377 s each on 16 vCPUs (AMD EPYC).", "PBEsol points of a first look at a cluster (first steps chosen on PET-MAD-S v1.6.0, corrected to them), in the DFT code, 5 runs (113 atoms): 19 to 32 s each on one H100.", "PBEsol points of a first look at a cluster (first steps chosen on PET-OMat-S v1.0.0, corrected to them), in the DFT code, 5 runs (113 atoms): 18 to 28 s each on one H100.", "PBEsol points that relax a cluster, with the search for lower states (first steps chosen on PET-MAD-S v1.6.0, corrected to them), in the DFT code, 2 runs (113 atoms): 47 to 49 s each on one H100.", "r²SCAN+rVV10 points that relax a cluster, with the search for lower states (first steps chosen on PET-MAD-S v1.6.0, corrected to them), in the DFT code (113 atoms): 143 s on one H100.", "RPBE points that relax a cluster, with the search for lower states (first steps chosen on PET-MAD-S v1.6.0, corrected to them), in the DFT code (113 atoms): 62 s on one H100.", "PBEsol single points of a cluster lifted off its slab, with the search for lower states, in the DFT code (5 atoms): 16 s on one H100.", "r²SCAN+rVV10 points that relax a cluster, with the search for lower states (first steps chosen on PET-OMat-S v1.0.0, corrected to them), in the DFT code (113 atoms): 5,536 s on 32 vCPUs (AMD EPYC).", "RPBE points that relax a cluster, with the search for lower states (first steps chosen on PET-OMat-S v1.0.0, corrected to them), in the DFT code (113 atoms): 700 s on 32 vCPUs (AMD EPYC).", "PBEsol single points of a cluster lifted off its slab, with the search for lower states, in the DFT code (5 atoms): 50 s on 8 vCPUs (AMD EPYC)."]}